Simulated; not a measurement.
{"formula": "K4Ru2OF10", "space_group": "I4/mmm", "property": "magnetic ground state among collinear orders", "method": {"name": "r²SCAN", "program": "dft", "known_error": "On insulators without a U in our tests, it told rightly whether a magnet has a net moment or is an antiferromagnet in 124 of 135, missed measured ordered moments by 0.4 μB on average, and gave an order to 9 of 22 that really have none. Its competing phases and elements may have used any of our builds. Put on one zero, their energies agreed within 0.13 meV per atom in nine of ten, but about one magnetic run in fifty ended in another state."}, "values": {"magnetic_order": "none", "kind_of_order_is_decided_in_this_method": true, "net_moment_μB_per_formula_unit": 0.0}, "structure": {"cell": {"a": 6.034, "c": 15.235}, "sites": [["K", "4c", 0, 0.5, 0], ["K", "4d", 0, 0.5, 0.25], ["Ru", "4e", 0, 0, 0.1156], ["O", "2a", 0, 0, 0], ["F", "4e", 0, 0, 0.24], ["F", "16m", 0.2309, 0.2309, 0.1205]], "relaxed_in": "r²SCAN", "starting_structure": "a guess, made by putting other elements into another crystal's structure, and relaxing or resizing it with learned potentials"}, "ground_state": {"method": "r²SCAN", "program": "dft", "energy_above_hull_meV_per_atom": 21}, "notes_on_the_results": {"notes": ["No moments survive from a start with parallel spins. The first, coarse run had moments, which died in the relaxation.", "At its size, the gap in r²SCAN is typically 20 to 40% too narrow, by our tests, and can be under half the real one."]}}